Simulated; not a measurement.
{"series": "Ordered monolayers: R–NH₂ → RNH₂*; bare Nb(110); 3.72 molecules per nm²", "what_changes": "the tail", "about": "These values are gathered from the members' own records, and the series may have further members that aren't given here. A pair of members is compared in the methods that have both. The methods disagree on it if two put it in opposite orders, each by more than any stated margin, and it's otherwise too close to tell if one is within that margin. Signs are counted likewise. A percentage is null where the mean size is within the margin. Agreement between methods doesn't show that they're right.", "quantities": [{"quantity": "the energy of the equation, per molecule, in eV", "methods_and_checks": ["Plane-wave PAW DFT in VASP 6.6.1, at 0 K with no vibrations. rev-vdW-DF2 relaxed the structures, and r²SCAN+rVV10, optB88-vdW and BEEF-vdW are single points on those. These calculations missed our marks against measured monolayers, as their changes of work function are off by 69 to 87%, mostly too negative, and their energies are unchecked. A second, harder search of 55 random layers found a packing over 0.1 eV lower for 3 of them, by up to 0.3 eV (16%). It moved their changes of work function, which depend strongly on the packing, by about 0.14 eV (12%) on average, and by up to 1.6 eV."], "members": [{"member": "R = butyl", "rev-vdW-DF2": -1.22, "r²SCAN+rVV10": -1.31, "optB88-vdW": -1.36, "BEEF-vdW": -0.88}, {"member": "R = octyl", "rev-vdW-DF2": -1.55, "r²SCAN+rVV10": -1.64, "optB88-vdW": -1.83, "BEEF-vdW": -1.16}, {"member": "R = 1H,1H,2H,2H-perfluorodecyl", "rev-vdW-DF2": -1.66, "r²SCAN+rVV10": -1.9, "optB88-vdW": -2.14, "BEEF-vdW": -1.61}, {"member": "R = dodecyl", "rev-vdW-DF2": -1.9, "r²SCAN+rVV10": -1.99, "optB88-vdW": -2.31, "BEEF-vdW": -1.43}, {"member": "R = octadecyl", "rev-vdW-DF2": -2.45, "r²SCAN+rVV10": -2.55, "optB88-vdW": -3.08, "BEEF-vdW": -1.84}], "agreement": {"margin": 0.1, "all methods": {"on_each_member's_sign": {"agree": 5, "disagree": 0}, "on_each_pair's_order": {"agree": 9, "disagree": 1}}, "r²SCAN+rVV10 against rev-vdW-DF2": {"on_each_member's_sign": {"agree": 5, "disagree": 0}, "on_each_pair's_order": {"agree": 9, "disagree": 0, "too_close_to_tell": 1}, "mean_difference": -0.122, "mean_absolute_difference_as_percent_of_the_mean_size": 6.9, "mean_absolute_difference_in_changes_between_members_as_percent_of_their_mean_size": 11.0}, "optB88-vdW against rev-vdW-DF2": {"on_each_member's_sign": {"agree": 5, "disagree": 0}, "on_each_pair's_order": {"agree": 10, "disagree": 0}, "mean_difference": -0.388, "mean_absolute_difference_as_percent_of_the_mean_size": 22.1, "mean_absolute_difference_in_changes_between_members_as_percent_of_their_mean_size": 42.0}, "BEEF-vdW against rev-vdW-DF2": {"on_each_member's_sign": {"agree": 5, "disagree": 0}, "on_each_pair's_order": {"agree": 9, "disagree": 1}, "mean_difference": 0.372, "mean_absolute_difference_as_percent_of_the_mean_size": 21.2, "mean_absolute_difference_in_changes_between_members_as_percent_of_their_mean_size": 44.5}}}, {"quantity": "the change of work function, in eV", "methods_and_checks": ["Plane-wave PAW DFT in VASP 6.6.1, at 0 K with no vibrations. rev-vdW-DF2 relaxed the structures, and r²SCAN+rVV10, optB88-vdW and BEEF-vdW are single points on those. These calculations missed our marks against measured monolayers, as their changes of work function are off by 69 to 87%, mostly too negative, and their energies are unchecked. A second, harder search of 55 random layers found a packing over 0.1 eV lower for 3 of them, by up to 0.3 eV (16%). It moved their changes of work function, which depend strongly on the packing, by about 0.14 eV (12%) on average, and by up to 1.6 eV."], "members": [{"member": "R = butyl", "rev-vdW-DF2": -2.34, "r²SCAN+rVV10": -2.5, "optB88-vdW": -2.35, "BEEF-vdW": -2.3}, {"member": "R = octyl", "rev-vdW-DF2": -2.34, "r²SCAN+rVV10": -2.49, "optB88-vdW": -2.34, "BEEF-vdW": -2.31}, {"member": "R = 1H,1H,2H,2H-perfluorodecyl", "rev-vdW-DF2": -1.37, "r²SCAN+rVV10": -1.53, "optB88-vdW": -1.37, "BEEF-vdW": -1.29}, {"member": "R = dodecyl", "rev-vdW-DF2": -2.33, "r²SCAN+rVV10": -2.48, "optB88-vdW": -2.33, "BEEF-vdW": -2.31}, {"member": "R = octadecyl", "rev-vdW-DF2": -2.35, "r²SCAN+rVV10": -2.5, "optB88-vdW": -2.35, "BEEF-vdW": -2.32}], "agreement": {"margin": 0.3, "all methods": {"on_each_member's_sign": {"agree": 5, "disagree": 0}, "on_each_pair's_order": {"agree": 4, "disagree": 0, "too_close_to_tell": 6}}, "r²SCAN+rVV10 against rev-vdW-DF2": {"on_each_member's_sign": {"agree": 5, "disagree": 0}, "on_each_pair's_order": {"agree": 4, "disagree": 0, "too_close_to_tell": 6}, "mean_difference": -0.154, "mean_absolute_difference_as_percent_of_the_mean_size": 7.2, "mean_absolute_difference_in_changes_between_members_as_percent_of_their_mean_size": 1.5}, "optB88-vdW against rev-vdW-DF2": {"on_each_member's_sign": {"agree": 5, "disagree": 0}, "on_each_pair's_order": {"agree": 4, "disagree": 0, "too_close_to_tell": 6}, "mean_difference": -0.002, "mean_absolute_difference_as_percent_of_the_mean_size": 0.1, "mean_absolute_difference_in_changes_between_members_as_percent_of_their_mean_size": 1.0}, "BEEF-vdW against rev-vdW-DF2": {"on_each_member's_sign": {"agree": 5, "disagree": 0}, "on_each_pair's_order": {"agree": 4, "disagree": 0, "too_close_to_tell": 6}, "mean_difference": 0.04, "mean_absolute_difference_as_percent_of_the_mean_size": 1.9, "mean_absolute_difference_in_changes_between_members_as_percent_of_their_mean_size": 6.6}}}]}